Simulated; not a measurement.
{"formula": "MnAt2", "space_group": "P-3m1", "property": "effective masses", "method": {"name": "r²SCAN+rVV10 without spin–orbit coupling or phonons, as the bare bands' conductivity masses, averaged over each edge's carriers at 300 K", "program": "The DFT code and BoltzTraP2 26.3.1", "known_error": "We have no test on magnets, whose masses depend strongly on the functional."}, "notes": ["A carrier's mass is the harmonic mean over directions.", "The distance to the next band is the least at one k-point, among the states within 0.1 eV of the edge.", "The masses are averaged over magnetic domains.", "Spin–orbit coupling on its heavy atoms can change the masses markedly.", "The moments are held in their order, which a real crystal may have lost at 300 K. Another order, even of nearly the same energy, can halve or double a heavy mass.", "The magnetic cell is 4 times as large as the crystal's primitive cell. That folds the bands, so the next band can be the same one, brought from another wavevector.", "The remaining notes are on the crystal's structure and ground state.", "Nearly all the compounds of At from which the hull is built are copies of like elements' compounds, so a missing competing phase is likelier than usual.", "Spin–orbit coupling, left out unless a result names it, is strong in At. In our r²SCAN tests it raised four astatides' formation energies by 0.2 eV per At atom, lowered KAtF₄'s by as much, and narrowed the astatides' gaps by up to 0.9 eV.", "Without a U, the gap in r²SCAN+rVV10 of a compound with moments on an open d shell can be several times too narrow.", "With spin–orbit coupling a gap in r²SCAN+rVV10 is usually too narrow, so it needn't be nearer the real one than the gap without.", "r²SCAN+rVV10 can choose the wrong magnetic order, or give one to a crystal that really has none."], "structure": {"cell": {"a": 4.228, "c": 7.009}, "sites": [["Mn", "1a", 0, 0, 0], ["At", "2d", "1/3", "2/3", 0.2465]], "relaxed_in": "r²SCAN+rVV10", "starting_structure": "a guess, made by putting other elements into another crystal's structure, with its cell estimated from like compounds, by learned potentials and a fit to DFT's volumes"}, "values": {"electron_mass_mₑ": 2.1, "electron_masses_by_direction_mₑ": {"in the ab plane": 1.5, "along c": 16}, "electron_density_of_states_mass_mₑ": 5.3, "effective_density_of_conduction_states_at_300_K_per_cm3": 3.1e+20, "distance_to_the_next_conduction_band_of_its_spin_eV": 0.0, "hole_mass_mₑ": 1.0, "hole_masses_by_direction_mₑ": {"in the ab plane": 0.92, "along c": 1.4}, "hole_density_of_states_mass_mₑ": 2.3, "effective_density_of_valence_states_at_300_K_per_cm3": 8.9e+19, "distance_to_the_next_valence_band_of_its_spin_eV": 0.0}, "ground_state": {"method": "r²SCAN+rVV10", "program": "dft", "energy_above_hull_meV_per_atom": 0, "magnetic_order": "antiferromagnetic"}, "run_times": {"this_property": ["r²SCAN+rVV10 single point with band energies, 7 runs (12 atoms, 144 k-points, spin-polarised): from 38 s (bands at 2 k-points) to 8.5 min (bands at 320 k-points) on 16 vCPUs, summing to 21 min.", "BoltzTraP2, band interpolation and Boltzmann transport (12 atoms, 24 bands, 776 irreducible k-points): 32 s on 4 vCPUs (AMD EPYC).", "Together these used 5.7 vCPU-hours."]}}